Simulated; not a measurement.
{"series": "Light impurities in ScAl, at Sc vacancies", "what_changes": "the guest", "about": "These values are gathered from the members' own records, and the series may have further members that aren't given here. A pair of members is compared in the methods that have both. The methods disagree on it if two put it in opposite orders, each by more than any stated margin, and it's otherwise too close to tell if one is within that margin. Signs are counted likewise. A percentage is null where the mean size is within the margin. Agreement between methods doesn't show that they're right.", "quantities": [{"quantity": "the static solution energy from the guest's element, with the removed atom going to its own pure element, in eV", "methods_and_checks": ["Calculated in VASP, in an ideal crystal, at r²SCAN's structures, which began from learned potentials' searches. The other methods are single points. We found no sound measurement for this sort of guest and host, so these values are unchecked."], "members": [{"member": "H", "note": "The guest's element is taken as H₂ gas.", "r²SCAN": 1.39, "r²SCAN+rVV10": 1.42, "PBEsol": 1.32, "RPBE": 1.37}, {"member": "He", "note": "The guest's element is taken as He gas.", "r²SCAN": 2.45, "r²SCAN+rVV10": 2.49, "PBEsol": 2.37, "RPBE": 2.29}, {"member": "B", "note": "The guest's element is taken as α-rhombohedral B. The guest is hardly bound, or repelled, at the places tried near that vacancy, and one further off may bind it more.", "r²SCAN": 2.66, "r²SCAN+rVV10": 2.71, "PBEsol": 2.64, "RPBE": 2.39}, {"member": "O", "note": "The guest's element is taken as O₂ gas. The guest is hardly bound, or repelled, at the places tried near that vacancy, and one further off may bind it more.", "r²SCAN": -3.64, "r²SCAN+rVV10": -3.67, "PBEsol": -3.36, "RPBE": -3.02}, {"member": "F", "note": "The guest's element is taken as F₂ gas.", "r²SCAN": -2.21, "r²SCAN+rVV10": -2.23, "PBEsol": -1.91, "RPBE": -1.76}, {"member": "S", "note": "The guest's element is taken as S₂ gas, which is not its standard state. That vacancy isn't a plain one: with the guest a host atom takes another element's site.", "r²SCAN": -0.31, "r²SCAN+rVV10": -0.48, "PBEsol": -0.74, "RPBE": -0.14}, {"member": "Cl", "note": "The guest's element is taken as Cl₂ gas. That vacancy isn't a plain one: with the guest a host atom takes another element's site.", "r²SCAN": 1.02, "r²SCAN+rVV10": 0.91, "PBEsol": 0.96, "RPBE": 1.24}, {"member": "Ar", "note": "The guest's element is taken as Ar gas.", "r²SCAN": 5.02, "r²SCAN+rVV10": 4.92, "PBEsol": 4.82, "RPBE": 4.99}, {"member": "I", "note": "The guest's element is taken as I₂ gas, which is not its standard state. In the lowest interstitial at least one of the host's atoms has left its own site, which may take a high barrier. The values assume that such an atom stays near, though it may go off altogether and leave the guest with a vacancy. Its own record lists a doubt.", "r²SCAN": 2.92, "r²SCAN+rVV10": 2.72, "PBEsol": 2.52, "RPBE": 2.92}], "agreement": {"margin": 0.03, "all methods": {"on_each_member's_sign": {"agree": 9, "disagree": 0}, "on_each_pair's_order": {"agree": 35, "disagree": 1}}, "r²SCAN+rVV10 against r²SCAN": {"on_each_member's_sign": {"agree": 9, "disagree": 0}, "on_each_pair's_order": {"agree": 35, "disagree": 0, "too_close_to_tell": 1}, "mean_difference": -0.0567, "mean_absolute_difference_as_percent_of_the_mean_size": 3.5, "mean_absolute_difference_in_changes_between_members_as_percent_of_their_mean_size": 3.5}, "PBEsol against r²SCAN": {"on_each_member's_sign": {"agree": 9, "disagree": 0}, "on_each_pair's_order": {"agree": 35, "disagree": 1}, "mean_difference": -0.0756, "mean_absolute_difference_as_percent_of_the_mean_size": 8.5, "mean_absolute_difference_in_changes_between_members_as_percent_of_their_mean_size": 9.3}, "RPBE against r²SCAN": {"on_each_member's_sign": {"agree": 9, "disagree": 0}, "on_each_pair's_order": {"agree": 36, "disagree": 0}, "mean_difference": 0.109, "mean_absolute_difference_as_percent_of_the_mean_size": 9.0, "mean_absolute_difference_in_changes_between_members_as_percent_of_their_mean_size": 10.6}}}, {"quantity": "the static binding energy of an interstitial guest to the vacancy, positive where they attract, in eV", "methods_and_checks": ["Calculated in VASP, in an ideal crystal, at r²SCAN's structures, which began from learned potentials' searches. The other methods are single points. We found no sound measurement for this sort of guest and host, so these values are unchecked."], "members": [{"member": "H", "r²SCAN": 0.11, "r²SCAN+rVV10": 0.1, "PBEsol": 0.07, "RPBE": 0.08}, {"member": "He", "r²SCAN": 1.75, "r²SCAN+rVV10": 1.76, "PBEsol": 1.71, "RPBE": 1.76}, {"member": "B", "note": "The guest is hardly bound, or repelled, at the places tried near that vacancy, and one further off may bind it more.", "r²SCAN": -0.44, "r²SCAN+rVV10": -0.39, "PBEsol": -0.22, "RPBE": -0.45}, {"member": "O", "note": "The guest is hardly bound, or repelled, at the places tried near that vacancy, and one further off may bind it more.", "r²SCAN": -0.02, "r²SCAN+rVV10": -0.04, "PBEsol": -0.08, "RPBE": -0.01}, {"member": "F", "r²SCAN": 0.35, "r²SCAN+rVV10": 0.34, "PBEsol": 0.31, "RPBE": 0.31}, {"member": "S", "note": "That vacancy isn't a plain one: with the guest a host atom takes another element's site.", "r²SCAN": 0.52, "r²SCAN+rVV10": 0.58, "PBEsol": 0.84, "RPBE": 0.51}, {"member": "Cl", "note": "That vacancy isn't a plain one: with the guest a host atom takes another element's site.", "r²SCAN": 1.1, "r²SCAN+rVV10": 1.11, "PBEsol": 1.08, "RPBE": 1.09}, {"member": "Ar", "r²SCAN": 3.74, "r²SCAN+rVV10": 3.75, "PBEsol": 3.51, "RPBE": 3.67}, {"member": "I", "note": "In the lowest interstitial at least one of the host's atoms has left its own site, which may take a high barrier. The values assume that such an atom stays near, though it may go off altogether and leave the guest with a vacancy. Its own record lists a doubt.", "r²SCAN": 3.17, "r²SCAN+rVV10": 3.23, "PBEsol": 3.16, "RPBE": 2.79}], "agreement": {"margin": 0.03, "all methods": {"on_each_member's_sign": {"agree": 8, "disagree": 0, "too_close_to_tell": 1}, "on_each_pair's_order": {"agree": 36, "disagree": 0}}, "r²SCAN+rVV10 against r²SCAN": {"on_each_member's_sign": {"agree": 8, "disagree": 0, "too_close_to_tell": 1}, "on_each_pair's_order": {"agree": 36, "disagree": 0}, "mean_difference": 0.0178, "mean_absolute_difference_as_percent_of_the_mean_size": 2.1, "mean_absolute_difference_in_changes_between_members_as_percent_of_their_mean_size": 2.1}, "PBEsol against r²SCAN": {"on_each_member's_sign": {"agree": 8, "disagree": 0, "too_close_to_tell": 1}, "on_each_pair's_order": {"agree": 36, "disagree": 0}, "mean_difference": 0.0111, "mean_absolute_difference_as_percent_of_the_mean_size": 8.8, "mean_absolute_difference_in_changes_between_members_as_percent_of_their_mean_size": 10.3}, "RPBE against r²SCAN": {"on_each_member's_sign": {"agree": 8, "disagree": 0, "too_close_to_tell": 1}, "on_each_pair's_order": {"agree": 36, "disagree": 0}, "mean_difference": -0.0589, "mean_absolute_difference_as_percent_of_the_mean_size": 5.1, "mean_absolute_difference_in_changes_between_members_as_percent_of_their_mean_size": 6.2}}}]}